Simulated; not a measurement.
{"series": "Diffusion of Ni in place of Ru, with one Ru vacancy, along interfaces of RuAl (CsCl type)", "what_changes": "the liner or cap", "about": "These values are gathered from the members' own records, and the series may have further members that aren't given here. A pair of members is compared in the methods that have both. The methods disagree on it if two put it in opposite orders, each by more than any stated margin, and it's otherwise too close to tell if one is within that margin. Signs are counted likewise. A percentage is null where the mean size is within the margin. Agreement between methods doesn't show that they're right.", "quantities": [{"quantity": "migration barrier in the easiest direction, in eV", "methods_and_checks": ["r²SCAN forms and saddles in the DFT code, from a learned potential's search, with the other methods as single points on those structures, scaled to their own lattices. They're at 0 K, with one defect in a small periodic cell. Each migration barrier counts from the lowest state in its own cell, so an interface that binds the mover can have a higher one than the crystal and still carry more. A migration barrier leaves out the cost of forming the defect. Antisites weren't sought beside a guest, while one of the host's own defects stands for any small group that was found with that atom less or more. Guests weren't tried inside the liner or cap. This sort missed its lab check, of activation energies along wires' interfaces. Differences between liners or caps were off by 0.39 eV, or 128% of their measured size. Real liners and caps are often amorphous, and ours are crystals."], "members": [{"member": "coincidence interface of RuAl(110) with O-terminated α-quartz SiO2(0001)", "note": "For Ni in place of Ru, with one Ru vacancy, at the interface: in r²SCAN, the cell without the defect is magnetic, which may be an artefact. The clean interface already has Ru on sites of the crystal's Al (2.4 to 2.6 Å from the plane). Sites here are named by their atoms in the clean cell. So a guest or vacancy in such an atom's place is really on the other sublattice, and its binding includes that antisite's removal, while the other element in its place restores the crystal's order.", "r²SCAN": 3.09, "PBEsol": 3.15, "RPBE": 2.98}, {"member": "coincidence interface of RuAl(110) with Ti-terminated TiN(111)", "r²SCAN": 2.94, "PBEsol": 3.01, "RPBE": 2.7}], "agreement": {"margin": 0.05, "all methods": {"on_each_member's_sign": {"agree": 2, "disagree": 0}, "on_each_pair's_order": {"agree": 1, "disagree": 0}}, "PBEsol against r²SCAN": {"on_each_member's_sign": {"agree": 2, "disagree": 0}, "on_each_pair's_order": {"agree": 1, "disagree": 0}, "mean_difference": 0.065, "mean_absolute_difference_as_percent_of_the_mean_size": 2.2, "mean_absolute_difference_in_changes_between_members_as_percent_of_their_mean_size": 6.7}, "RPBE against r²SCAN": {"on_each_member's_sign": {"agree": 2, "disagree": 0}, "on_each_pair's_order": {"agree": 1, "disagree": 0}, "mean_difference": -0.175, "mean_absolute_difference_as_percent_of_the_mean_size": 5.8, "mean_absolute_difference_in_changes_between_members_as_percent_of_their_mean_size": 86.7}}}, {"quantity": "segregation energy of the lowest state, in eV (negative where it's bound)", "methods_and_checks": ["r²SCAN forms and saddles in the DFT code, from a learned potential's search, with the other methods as single points on those structures, scaled to their own lattices. They're at 0 K, with one defect in a small periodic cell. Each migration barrier counts from the lowest state in its own cell, so an interface that binds the mover can have a higher one than the crystal and still carry more. A migration barrier leaves out the cost of forming the defect. Antisites weren't sought beside a guest, while one of the host's own defects stands for any small group that was found with that atom less or more. Guests weren't tried inside the liner or cap. This sort missed its lab check, of activation energies along wires' interfaces. Differences between liners or caps were off by 0.39 eV, or 128% of their measured size. Real liners and caps are often amorphous, and ours are crystals. "], "members": [{"member": "coincidence interface of RuAl(110) with O-terminated α-quartz SiO2(0001)", "note": "For Ni in place of Ru, with one Ru vacancy, at the interface: in r²SCAN, the cell without the defect is magnetic, which may be an artefact. The clean interface already has Ru on sites of the crystal's Al (2.4 to 2.6 Å from the plane). Sites here are named by their atoms in the clean cell. So a guest or vacancy in such an atom's place is really on the other sublattice, and its binding includes that antisite's removal, while the other element in its place restores the crystal's order.", "r²SCAN": -3.25, "PBEsol": -3.22, "RPBE": -3.18}, {"member": "coincidence interface of RuAl(110) with Ti-terminated TiN(111)", "r²SCAN": -0.33, "PBEsol": -0.44, "RPBE": -0.33}], "agreement": {"margin": 0.05, "all methods": {"on_each_member's_sign": {"agree": 2, "disagree": 0}, "on_each_pair's_order": {"agree": 1, "disagree": 0}}, "PBEsol against r²SCAN": {"on_each_member's_sign": {"agree": 2, "disagree": 0}, "on_each_pair's_order": {"agree": 1, "disagree": 0}, "mean_difference": -0.04, "mean_absolute_difference_as_percent_of_the_mean_size": 3.9, "mean_absolute_difference_in_changes_between_members_as_percent_of_their_mean_size": 4.8}, "RPBE against r²SCAN": {"on_each_member's_sign": {"agree": 2, "disagree": 0}, "on_each_pair's_order": {"agree": 1, "disagree": 0}, "mean_difference": 0.035, "mean_absolute_difference_as_percent_of_the_mean_size": 2.0, "mean_absolute_difference_in_changes_between_members_as_percent_of_their_mean_size": 2.4}}}, {"quantity": "migration barrier in the easiest direction less the perfect crystal's, in eV", "methods_and_checks": ["r²SCAN forms and saddles in the DFT code, from a learned potential's search, with the other methods as single points on those structures, scaled to their own lattices. They're at 0 K, with one defect in a small periodic cell. Each migration barrier counts from the lowest state in its own cell, so an interface that binds the mover can have a higher one than the crystal and still carry more. A migration barrier leaves out the cost of forming the defect. Antisites weren't sought beside a guest, while one of the host's own defects stands for any small group that was found with that atom less or more. Guests weren't tried inside the liner or cap. This sort missed its lab check, of activation energies along wires' interfaces. Differences between liners or caps were off by 0.39 eV, or 128% of their measured size. Real liners and caps are often amorphous, and ours are crystals."], "members": [{"member": "coincidence interface of RuAl(110) with O-terminated α-quartz SiO2(0001)", "note": "For Ni in place of Ru, with one Ru vacancy, at the interface: in r²SCAN, the cell without the defect is magnetic, which may be an artefact. The clean interface already has Ru on sites of the crystal's Al (2.4 to 2.6 Å from the plane). Sites here are named by their atoms in the clean cell. So a guest or vacancy in such an atom's place is really on the other sublattice, and its binding includes that antisite's removal, while the other element in its place restores the crystal's order.", "r²SCAN": 0.93, "PBEsol": 0.9, "RPBE": 0.97}, {"member": "coincidence interface of RuAl(110) with Ti-terminated TiN(111)", "r²SCAN": 0.78, "PBEsol": 0.76, "RPBE": 0.69}], "agreement": {"margin": 0.05, "all methods": {"on_each_member's_sign": {"agree": 2, "disagree": 0}, "on_each_pair's_order": {"agree": 1, "disagree": 0}}, "PBEsol against r²SCAN": {"on_each_member's_sign": {"agree": 2, "disagree": 0}, "on_each_pair's_order": {"agree": 1, "disagree": 0}, "mean_difference": -0.025, "mean_absolute_difference_as_percent_of_the_mean_size": 2.9, "mean_absolute_difference_in_changes_between_members_as_percent_of_their_mean_size": 6.7}, "RPBE against r²SCAN": {"on_each_member's_sign": {"agree": 2, "disagree": 0}, "on_each_pair's_order": {"agree": 1, "disagree": 0}, "mean_difference": -0.025, "mean_absolute_difference_as_percent_of_the_mean_size": 7.6, "mean_absolute_difference_in_changes_between_members_as_percent_of_their_mean_size": 86.7}}}, {"quantity": "activation energy of that mover's dilute flux in the easiest direction less the perfect crystal's, in eV (with the segregation energy counted)", "methods_and_checks": ["r²SCAN forms and saddles in the DFT code, from a learned potential's search, with the other methods as single points on those structures, scaled to their own lattices. They're at 0 K, with one defect in a small periodic cell. Each migration barrier counts from the lowest state in its own cell, so an interface that binds the mover can have a higher one than the crystal and still carry more. A migration barrier leaves out the cost of forming the defect. Antisites weren't sought beside a guest, while one of the host's own defects stands for any small group that was found with that atom less or more. Guests weren't tried inside the liner or cap. This sort missed its lab check, of activation energies along wires' interfaces. Differences between liners or caps were off by 0.39 eV, or 128% of their measured size. Real liners and caps are often amorphous, and ours are crystals. "], "members": [{"member": "coincidence interface of RuAl(110) with O-terminated α-quartz SiO2(0001)", "note": "For Ni in place of Ru, with one Ru vacancy, at the interface: in r²SCAN, the cell without the defect is magnetic, which may be an artefact. The clean interface already has Ru on sites of the crystal's Al (2.4 to 2.6 Å from the plane). Sites here are named by their atoms in the clean cell. So a guest or vacancy in such an atom's place is really on the other sublattice, and its binding includes that antisite's removal, while the other element in its place restores the crystal's order.", "r²SCAN": -2.32, "PBEsol": -2.32, "RPBE": -2.22}, {"member": "coincidence interface of RuAl(110) with Ti-terminated TiN(111)", "r²SCAN": 0.46, "PBEsol": 0.32, "RPBE": 0.36}], "agreement": {"margin": 0.05, "all methods": {"on_each_member's_sign": {"agree": 2, "disagree": 0}, "on_each_pair's_order": {"agree": 1, "disagree": 0}}, "PBEsol against r²SCAN": {"on_each_member's_sign": {"agree": 2, "disagree": 0}, "on_each_pair's_order": {"agree": 1, "disagree": 0}, "mean_difference": -0.07, "mean_absolute_difference_as_percent_of_the_mean_size": 5.0, "mean_absolute_difference_in_changes_between_members_as_percent_of_their_mean_size": 5.0}, "RPBE against r²SCAN": {"on_each_member's_sign": {"agree": 2, "disagree": 0}, "on_each_pair's_order": {"agree": 1, "disagree": 0}, "mean_difference": 0.0, "mean_absolute_difference_as_percent_of_the_mean_size": 7.2, "mean_absolute_difference_in_changes_between_members_as_percent_of_their_mean_size": 7.2}}}]}